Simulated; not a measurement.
{"material": "Pa-3 CuS₂(100) on Fm-3m PbS(100)", "family": "metals on semiconductors and insulators", "design": {"substrate": "PbS", "film": "CuS2", "fit": 1}, "method": "One abrupt interface between two stoichiometric slabs in vacuum, at 0 K, with the film strained to the substrate. Indices are on the axes of each space group's standard setting. Each crystal was relaxed beforehand in r²SCAN+rVV10 in VASP. The learned potential PET-MAD ranked its faces and endings, and with D3 chose the arrangement, and but for magnetic metals and some other magnets set the film's thinning and inner displacements and each slab's far face, which DFT holds as they are. r²SCAN+rVV10 in our DFT code (PAW, 480 eV, dipole correction) relaxed up to 6 Å on each side of the interface, and the same atoms of each slab alone, for up to three pairs of endings. The values are those of the pair with the highest work of separation less the cost of its two cuts, which is the potential's less what the bare slabs gain in DFT. Band edges are those of the unstrained bulk crystals in HSE06, plus any spin–orbit shift, lined up by the atoms' potentials in each slab's middle, and followed to the interface along any field there. The spin–orbit shifts of PbS are HSE06's own, on that build. They're how far the whole zone's edges move, against the mean potential, when the coupling is turned on.", "check_against_measurements": {"summary": "The barriers were compared with published measurements on 249 pairs, whatever face was measured and with a pair's two barriers related by its measured gap, and were 0.45 eV off for electrons and 0.53 for holes (root mean square), with the largest misses on wide gaps. Their differences between two substrates under one metal beat predicting none, though for electrons only narrowly without the gaps of over 5 eV, but those between two metals on one substrate didn't: they were 0.44 eV off against 0.38, though 70% of those measured at 0.2 eV or more had the right sign. The works were compared with those of 62 pairs, mostly from liquid drops on ceramics or glass and then raised by 28% (the median by which the solid metals' calculated surface energies exceed their liquids' measured surface tensions), and were 0.76 J/m² too high on average, most of all on nitrides, SiC and diamond, and their differences were worse than predicting none (1.04 against 0.54 J/m²). The dipole is unchecked. Where two metals' barriers were calculated to differ by 0.65 eV or more, the measured difference was typically a third of that, so a ranking of metals is the calculation's, and may not hold in real contacts. The 25 electron barriers that were calculated at 0.6 eV or less, with 1.5 eV or more for holes, were 0.5 eV too low on average. About a fifth of the library was added after this comparison: most of its magnets, ordered alloys and semimetals, every crystal of over 24 atoms, and those with Pr, Nd or a noble gas. Eleven electron barriers with those metals, seven of them Cr's, were then 0.77 eV off, or 0.43 without Cr on BN, which was 2.2 eV too low. Three more were stopped unfinished.", "properties": {"electron barrier": {"bar": "missed, with an error in a change of substrate of 0.63 eV, against a bar of 0.40 and 1.31 for predicting no change", "least_change_taken_as_resolved": "0.65 eV"}, "hole barrier": {"bar": "missed, with an error in a change of substrate of 0.80 eV, against a bar of 0.40 and 1.71 for predicting no change", "least_change_taken_as_resolved": "0.8 eV"}}, "failed": {"a barrier's change between two metals on one substrate": "an error of 0.44 eV, against a bar of 0.40 and 0.38 for predicting no change", "work of separation": "an error in a change of 1.04 J/m², against a bar of 0.45 and 0.54 for predicting no change"}}, "known_limit": "Against measurements of liquid metals on crystals with a gap, this method's works of separation did worse than predicting no change. They are those of ideal, clean faces, and can be many times the measured ones, above all on diamond, SiC and nitrides. Our DFT code often warns that a k-mesh, which is shifted off Γ, lacks the crystal's symmetry. For 107 bulk crystals with that warning, the HSE06 gaps were within 0.1 eV of VASP's. Its effect on the slabs is untested.", "warnings": ["Nothing tests how far the two crystals would react in time, or whether this interface could be grown. Other faces, endings or oxygen contents can give very different values."], "caution": "Some of these results are doubtful; see the notes after them.", "substrate": {"formula": "PbS", "space_group": "Fm-3m", "lattice_lengths_A": [5.944, 5.944, 5.944], "face": "(100)", "cells_in_the_ending": 1, "outer_planes_before_relaxing": "PbS, PbS at 3.0 Å", "on_the_relaxed_bare_face": "each element's outermost atom lies at a depth of 0.0 Å for Pb and 0.0 Å for S", "hse06_gap_eV": 0.3, "r2scan_rvv10_gap_without_spin_orbit_coupling_eV": 0.59, "spin_orbit_coupling_included": true, "bare_ionisation_energy_eV": 4.4, "bare_electron_affinity_eV": 4.1}, "film": {"formula": "CuS2", "space_group": "Pa-3", "lattice_lengths_A": [5.761, 5.761, 5.761], "face": "(100)", "cells_in_the_ending": 1, "outer_planes_before_relaxing": "S₂, Cu₂ at 0.6 Å, S₂ at 1.2 Å, S₂ at 2.9 Å", "on_the_relaxed_bare_face": "each element's outermost atom lies at a depth of 0.0 Å for S and 0.7 Å for Cu", "note": "The lattice lengths are the unstrained crystal's, and the bare levels the strained film's.", "bare_work_function_eV": 5.42}, "fit": "1 cell of CuS₂(100) on 2 of PbS(100), with [001] along [001], in 35.3 Å² and 56 atoms; the film is strained by +3.2% and +3.2% in the plane and −2.9% along its normal", "values": {"electron_barrier_eV": 0.51, "hole_barrier_eV": -0.21, "work_of_separation_J_per_m2": 0.53, "shortest_distance_across_A": 2.97, "interface_dipole_eV": 0.81}, "standard_errors": {"electron_barrier_eV": 0.21, "hole_barrier_eV": 0.21, "interface_dipole_eV": 0.21}, "definitions": {"electron_barrier_eV": "The substrate's conduction edge less the Fermi level.", "hole_barrier_eV": "The Fermi level less the substrate's valence edge.", "work_of_separation_J_per_m2": "The energy to part the interface into two relaxed slabs, with the film still strained.", "shortest_distance_across_A": "The shortest distance between an atom of the substrate and one of the film.", "interface_dipole_eV": "How far joining raises the film's levels against the substrate's, from where a common vacuum level puts them.", "standard_errors": "Rough allowances for tied endings, a field in a slab, charge in r²SCAN's bands or a semimetal's gap on the k-mesh. They aren't statistical, and leave out the method's own error."}, "search": ["the learned potential PET-MAD, with D3's dispersion, relaxed 32 placings, and has a work of separation of 0.61 J/m² for this one", "PbS ends, before relaxing and in one cell of its face, in PbS, PbS at 3.0 Å", "CuS₂ ends, before relaxing and in one cell of its face, in S₂, Cu₂ at 0.6 Å, S₂ at 1.2 Å, S₂ at 2.9 Å"], "other_endings": [], "bonding": "shortest distance across 2.97 Å (S–Pb, the film's atom first); contacts within 1.17 times their covalent radii and 0.7 Å of both atoms' shortest: none", "structure": {"cell_A": [[4.203, 4.203, 0.0], [-4.203, 4.203, 0.0], [0.0, 0.0, 48.0]], "symbols": "Pb S Pb S Pb S Pb S Pb S Pb S Pb S Pb S Pb S Pb S Pb S Pb S Pb S Pb S Pb S Pb S S S Cu Cu S S S S Cu Cu S S S S Cu Cu S S S S Cu Cu S S", "substrate_atoms": 32, "positions_from_the_learned_potential_A": [[-2.1, 6.31, 7.38], [0.01, 0.01, 7.43], [-4.2, 4.2, 10.2], [-2.1, 6.3, 10.16], [2.1, 2.1, 13.31], [0.0, 0.0, 13.31], [0.0, 0.0, 16.28], [2.1, 2.1, 16.28], [2.1, 2.1, 19.26], [0.0, 0.0, 19.26], [0.0, 0.0, 22.23], [-2.1, 6.3, 22.23], [2.1, 2.11, 25.33], [-0.0, 0.01, 25.2], [4.18, 4.22, 28.18], [2.07, 2.14, 28.14], [-2.1, 2.1, 7.38], [0.01, 4.21, 7.43], [0.0, 4.2, 10.2], [-2.1, 2.1, 10.16], [-2.1, 2.1, 13.31], [0.0, 4.2, 13.31], [-0.0, 4.2, 16.28], [-2.1, 2.1, 16.28], [2.1, 6.3, 19.26], [-0.0, 4.2, 19.26], [-0.0, 4.2, 22.23], [-2.1, 2.1, 22.23], [-2.1, 2.1, 25.33], [0.0, 4.21, 25.2], [0.02, 4.18, 28.19], [-2.07, 2.07, 28.14], [-1.51, 5.98, 40.62], [-2.41, 2.68, 40.62], [-0.45, 3.97, 39.83], [-0.21, 7.94, 39.83], [0.94, 1.75, 39.58], [1.77, 5.13, 39.58], [-0.41, 7.11, 37.71], [-1.27, 3.77, 37.71], [1.71, 5.86, 37.23], [1.67, 1.69, 37.23], [3.79, 4.61, 36.6], [0.43, 3.77, 36.6], [-1.68, 5.88, 34.99], [1.7, 6.7, 34.98], [-0.43, 3.79, 34.36], [-0.39, 7.96, 34.35], [0.83, 1.68, 33.87], [1.7, 5.01, 33.87], [-0.33, 7.18, 32.02], [-1.21, 3.86, 32.02], [1.85, 5.87, 31.74], [1.69, 1.84, 31.74], [-0.33, 0.58, 31.03], [0.6, 3.85, 31.03]], "relaxed_positions_A": [[-2.1, 6.31, 7.38], [0.01, 0.01, 7.43], [-4.2, 4.2, 10.2], [-2.1, 6.3, 10.16], [2.1, 2.1, 13.31], [0.0, 0.0, 13.31], [0.0, 0.0, 16.28], [2.1, 2.1, 16.28], [2.1, 2.1, 19.26], [0.0, 0.0, 19.26], [0.0, 0.0, 22.23], [-2.1, 6.3, 22.23], [2.1, 2.1, 25.29], [-0.01, 0.01, 25.22], [4.17, 4.17, 28.15], [2.11, 2.11, 28.16], [-2.1, 2.1, 7.38], [0.01, 4.21, 7.43], [0.0, 4.2, 10.2], [-2.1, 2.1, 10.16], [-2.1, 2.1, 13.31], [0.0, 4.2, 13.31], [0.0, 4.2, 16.28], [-2.1, 2.1, 16.28], [2.1, 6.3, 19.26], [0.0, 4.2, 19.26], [0.0, 4.2, 22.23], [-2.1, 2.1, 22.23], [-2.11, 2.1, 25.29], [0.01, 4.2, 25.22], [-0.03, 4.17, 28.15], [-2.09, 2.11, 28.16], [-1.5, 5.98, 40.6], [-2.41, 2.68, 40.6], [-0.44, 3.97, 39.82], [-0.21, 7.95, 39.82], [0.94, 1.75, 39.56], [1.77, 5.13, 39.56], [-0.41, 7.11, 37.7], [-1.27, 3.77, 37.7], [1.71, 5.86, 37.22], [1.67, 1.69, 37.22], [3.79, 4.61, 36.59], [0.43, 3.78, 36.59], [-1.68, 5.88, 34.98], [1.7, 6.71, 34.98], [-0.42, 3.8, 34.36], [-0.39, 7.97, 34.36], [0.84, 1.69, 33.85], [1.7, 5.03, 33.85], [-0.32, 7.19, 32.02], [-1.2, 3.86, 32.02], [1.81, 5.9, 31.69], [1.71, 1.8, 31.69], [-0.34, 0.59, 31.04], [0.61, 3.85, 31.04]], "largest_force_eV_per_A": 0.008}, "notes_on_the_results": {"warnings": ["Spin–orbit coupling may close or invert PbS's gap, so its edges may be out by a few tenths of an eV.", "The Fermi level has reached r²SCAN's own valence band, whose carriers hold it back, so the barriers are less sure. The edges are read just behind the relaxed atoms.", "A negative barrier's size isn't reliable, since the edges were corrected after the charge had settled, and the k-mesh misses the band's extremum. It means that there is little or no barrier, and that the other is about the gap.", "The comparison with measurements had no search of the whole zone, and took every spin–orbit shift from r²SCAN, so it doesn't test how the edges of PbS are found here."]}, "run_times": ["structure search with the learned potential PET-MAD and D3 (56 atoms): 82 s on 16 vCPUs (Intel Xeon).", "r²SCAN+rVV10 potentials and edges of a bulk crystal in our DFT code (2 atoms): 5 s on 16 vCPUs (AMD EPYC).", "HSE06 band edges of a bulk crystal in our DFT code (2 atoms): 8 s on 16 vCPUs (AMD EPYC).", "r²SCAN+rVV10 relaxation of a slab in our DFT code, 3 runs (24 to 56 atoms): 30 to 122 s each on 16 vCPUs (AMD EPYC).", "r²SCAN+rVV10 single point of a slab in our DFT code, 3 runs (24 to 56 atoms): 17 to 433 s each on 16 vCPUs (AMD EPYC, Intel Xeon).", "HSE06 band edges of PbS, at listed points and over the zone, in our DFT code (2 atoms): 9 s on 16 vCPUs (AMD EPYC).", "HSE06 band edges of PbS over the zone, without and with spin–orbit coupling, each started from r²SCAN, in our DFT code (2 atoms): 54 s on 16 vCPUs (Intel Xeon)."]}